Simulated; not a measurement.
{"formula": "Fr3PdF5", "space_group": "P4/mbm", "property": "effective masses", "method": {"name": "r²SCAN without spin–orbit coupling or phonons, as the bare bands' conductivity masses, averaged over each edge's carriers at 300 K", "program": "The DFT code and BoltzTraP2 26.3.1"}, "notes": ["A carrier's mass is the harmonic mean over directions.", "The distance to the next band is the least at one k-point, among the states within 0.1 eV of the edge.", "A density-of-states mass gives the effective density of states at 300 K, and can lie under the conductivity mass where a band isn't parabolic.", "Spin–orbit coupling on its heavy atoms can change the masses markedly.", "Values are capped at 50 mₑ. A heavier mass is only rough, and the interpolation's noise can make it far too light.", "The remaining notes are on the crystal's structure and ground state.", "Nearly all the compounds of Fr from which the hull is built are copies of like elements' compounds, so a missing competing phase is likelier than usual.", "In our tests on compounds of Rh, Ir, Pd, Pt or Au with oxygen or a halogen, the gap in r²SCAN was typically 30 to 50% narrower than HSE06's, which may itself be too wide.", "With spin–orbit coupling a gap in r²SCAN is usually too narrow, so it needn't be nearer the real one than the gap without."], "caution": "Some of these results are doubtful; see the notes after them.", "values": {"electron_mass_mₑ": "over 50", "electron_masses_by_direction_mₑ": {"in the ab plane": "over 50", "along c": "over 50"}, "electron_density_of_states_mass_mₑ": 35, "effective_density_of_conduction_states_at_300_K_per_cm3": 5.2e+21, "conduction_bottom_at": "R", "distance_to_the_next_conduction_band_eV": 0.0, "hole_mass_mₑ": "over 50", "hole_masses_by_direction_mₑ": {"in the ab plane": "over 50", "along c": "over 50"}, "hole_density_of_states_mass_mₑ": 39, "effective_density_of_valence_states_at_300_K_per_cm3": 6e+21, "valence_top_at": "Γ", "distance_to_the_next_valence_band_eV": 0.0}, "structure": {"cell": {"a": 8.075, "c": 6.746}, "sites": [["Fr", "2a", 0, 0, 0], ["Fr", "4h", 0.1779, 0.6779, 0.5], ["Pd", "2d", 0, 0.5, 0], ["F", "2b", 0, 0, 0.5], ["F", "8k", 0.3757, 0.8757, 0.2019]], "relaxed_in": "r²SCAN", "starting_structure": "a guess, made by putting other elements into another crystal's structure, with its cell estimated from like compounds, by learned potentials and a fit to DFT's volumes"}, "ground_state": {"method": "r²SCAN", "program": "dft", "energy_above_hull_meV_per_atom": 0, "magnetic_order": "none"}, "notes_on_the_results": {"notes": ["Electrons, whose edge lies at R: 81 mₑ in the ab plane and 310 along c, with a harmonic mean of 110. Their density-of-states mass, with all bands and valleys, is 35.2 mₑ. Two bands meet at the edge, to within 5 meV.", "Holes, whose edge lies at Γ: 110 mₑ in the ab plane and 79 along c, with a harmonic mean of 96. Their density-of-states mass, with all bands and valleys, is 38.7 mₑ. At the edge's own wavevector, the next band lies 0.01 eV lower. Among the states within 0.1 eV of the edge, that vertical distance falls to zero.", "HSE06 puts the valence top at A, so the holes' masses may differ from these.", "With spin–orbit coupling the valence top is at M, so the holes' masses may differ from these.", "The interpolation failed our checks on a uniform k-mesh of 150 points, so these masses are from one of 300, with any finer points near the band edges.", "A check of the slopes at some points suggests that the interpolation makes the holes about 9% too heavy."], "on_the_method": {"known_error": "We have no test on bands as narrow as its electrons' and holes', whose masses depend strongly on the functional, and whose real carriers often hop as small polarons."}}, "run_times": {"this_property": ["r²SCAN single point with band energies, 3 runs (18 atoms, 24 k-points): from 33 s (bands at 1 k-point) to 77 s (bands at 24 k-points) on 4 vCPUs (Intel Xeon), summing to 2.5 min.", "r²SCAN single point with band energies, 7 runs (18 atoms, 24 k-points): from 31 s (bands at 42 k-points) to 3.0 min (bands at 320 k-points) on 16 vCPUs (Intel Xeon), summing to 10 min.", "BoltzTraP2, band interpolation and Boltzmann transport, 2 runs (18 atoms, 10 bands): 3 s (24 irreducible k-points) and 3 s (123 irreducible k-points) on 4 vCPUs (AMD EPYC).", "Together these used 3.0 vCPU-hours."]}}